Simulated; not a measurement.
{"title": "Ordered monolayers of R–SH (R = 1H,1H,2H,2H-perfluorodecyl) on bare ZrN(100)", "method": "Plane-wave PAW DFT in VASP 6.6.1, at 0 K with no vibrations. rev-vdW-DF2 relaxed the structures, and r²SCAN+rVV10, optB88-vdW and BEEF-vdW are single points on those. The three vdW-DFs use VASP's recommended PAW datasets at 500 eV, and r²SCAN+rVV10 harder ones at 600 eV. The single points have real-space projectors, a dipole correction and on a metal a finer mesh of k-points than the relaxations. Smearing is Gaussian, of 0.15 eV on a metal and otherwise 0.03, and energies are extrapolated to none. At each density, rigid molecules with extended chains were packed from random starts, the learned potential PET-MAD-S with D3 relaxed and varied the best of those, and DFT relaxed the lowest few. The free molecule is the lowest of up to four conformers, with its chain extended.", "known_errors": "This kind of calculation missed our marks against measured monolayers, each of which was compared at its measured density, or else at the one with the lowest energy per molecule. For 33 layers the change of work function was off by 0.5 to 0.6 eV (69 to 87%, by the functional), mostly too negative, which is about as poor as guessing one value. Only 8 of those were measured from a clean face, and there rev-vdW-DF2 was off by 0.4 eV (56%). The tilts of 22 were off by 23° (109%), mostly too large. The thicknesses of 13 were off by 18%, and the densities of 18 by 19%, both mostly too small. The energies are unchecked. A second, harder search of 55 random layers found a packing over 0.1 eV lower for 3 of them, by up to 0.3 eV (16%). It moved their changes of work function, which depend strongly on the packing, by about 0.14 eV (12%) on average, and by up to 1.6 eV. Finer k-points moved 16 layers' energies by at most 0.02 eV (0.3% on average). The layer is a perfect crystal with at most three molecules in its cell, on a flat face. So small a cell can space the heads unevenly, which overstates a layer's crowding. A real layer has disordered chains, domains and pinholes, and may rebuild the face, as thiolates do on Cu, Ag and Au by binding adatoms. The search started from the stated form of the head, with acidic protons free to move, so another form may be lower. No barrier to forming the layer, or to its falling apart, was calculated. The energies leave out the entropy that a gas loses on binding, and any solvent, so they don't by themselves say which density forms. ", "face": {"name": "bare ZrN(100)", "made": "The slab was cut from the bulk crystal, with 4 atomic layers. The lowest 2 are held at the bulk's places. It keeps the lattice constants of r²SCAN+rVV10, and was relaxed again in each layer's own cell.", "known_error": "This slab is thin: with four more planes, one layer's change of work function went from 0.13 to 0.28 eV, and the energy moved by at most 0.05 eV (4%)."}, "molecule": {"formula": "C₁₀H₅F₁₇S", "smiles": "SCCC(F)(F)C(F)(F)C(F)(F)C(F)(F)C(F)(F)C(F)(F)C(F)(F)C(F)(F)F", "R": "1H,1H,2H,2H-perfluorodecyl"}, "equation": "R–SH → RS* + ½ H₂", "notation": "* marks what is on the face, and a negative energy is downhill from the clean face and the gas. A tilt is from the face's normal, and the thickness runs from the clean face's highest atom to each molecule's highest, both other than H, and is averaged over the cell's molecules. The change of work function is that of the vacuum level over the face, against that under the slab.", "layers": [{"molecules_per_nm²": 3.82, "area_per_molecule_Å²": 26.2, "molecules_in_the_cell": 2, "k_points": "6×6", "energy_of_the_equation_per_molecule_eV": {"rev-vdW-DF2": -2.41, "r²SCAN+rVV10": -2.8, "optB88-vdW": -3.01, "BEEF-vdW": -2.41}, "energy_per_area_in_rev-vdW-DF2_eV_per_nm²": -9.2, "change_of_work_function_eV": {"rev-vdW-DF2": 2.56, "r²SCAN+rVV10": 2.74, "optB88-vdW": 2.64, "BEEF-vdW": 2.69}, "work_function_of_the_clean_slab_eV": {"rev-vdW-DF2": 2.73, "r²SCAN+rVV10": 2.29, "optB88-vdW": 2.7, "BEEF-vdW": 2.7}, "tilt_of_each_tail_degrees": [19, 19], "thickness_Å": 15.3, "gauche_bonds_within_the_cell's_tails": 0, "each_molecule's_bonds_to_the_face_Å": ["S–Zr 2.73, S–Zr 2.75", "S–Zr 2.68, S–Zr 2.84"], "packings_relaxed_with_the_potential": 80, "DFT's_other_packings_above_it_eV_per_molecule": [0.01, 0.03]}, {"molecules_per_nm²": 3.18, "area_per_molecule_Å²": 31.4, "molecules_in_the_cell": 2, "k_points": "6×4", "energy_of_the_equation_per_molecule_eV": {"rev-vdW-DF2": -2.45, "r²SCAN+rVV10": -2.82, "optB88-vdW": -3.03, "BEEF-vdW": -2.47}, "energy_per_area_in_rev-vdW-DF2_eV_per_nm²": -7.8, "change_of_work_function_eV": {"rev-vdW-DF2": 2.05, "r²SCAN+rVV10": 2.21, "optB88-vdW": 2.12, "BEEF-vdW": 2.16}, "work_function_of_the_clean_slab_eV": {"rev-vdW-DF2": 2.74, "r²SCAN+rVV10": 2.3, "optB88-vdW": 2.71, "BEEF-vdW": 2.71}, "tilt_of_each_tail_degrees": [37, 40], "thickness_Å": 13.4, "gauche_bonds_within_the_cell's_tails": 0, "each_molecule's_bonds_to_the_face_Å": ["S–Zr 2.74, S–Zr 2.77", "S–Zr 2.70, S–Zr 2.76"], "packings_relaxed_with_the_potential": 78, "DFT's_other_packings_above_it_eV_per_molecule": [0.01, 0.04]}, {"molecules_per_nm²": 2.73, "area_per_molecule_Å²": 36.7, "molecules_in_the_cell": 2, "k_points": "4×6", "energy_of_the_equation_per_molecule_eV": {"rev-vdW-DF2": -2.61, "r²SCAN+rVV10": -2.97, "optB88-vdW": -3.16, "BEEF-vdW": -2.53}, "energy_per_area_in_rev-vdW-DF2_eV_per_nm²": -7.1, "change_of_work_function_eV": {"rev-vdW-DF2": 1.0, "r²SCAN+rVV10": 1.14, "optB88-vdW": 1.05, "BEEF-vdW": 1.08}, "work_function_of_the_clean_slab_eV": {"rev-vdW-DF2": 2.73, "r²SCAN+rVV10": 2.29, "optB88-vdW": 2.71, "BEEF-vdW": 2.71}, "tilt_of_each_tail_degrees": [44, 46], "thickness_Å": 12.2, "gauche_bonds_within_the_cell's_tails": 1, "each_molecule's_bonds_to_the_face_Å": ["S–Zr 2.75, S–Zr 2.78", "F–Zr 2.43, S–Zr 2.75, S–Zr 2.80"], "packings_relaxed_with_the_potential": 80, "DFT's_other_packings_above_it_eV_per_molecule": [0.01, 0.02]}], "between_the_densities": {"molecules_per_nm²_with_the_lowest_energy_per_molecule": {"rev-vdW-DF2": 2.73, "r²SCAN+rVV10": 2.73, "optB88-vdW": 2.73, "BEEF-vdW": 2.73}, "one_density_is_within_0.05_eV_of_the_lowest_in_every_method": true, "energy_of_each_added_molecule_eV": {"from 2.73 to 3.18 per nm²": {"rev-vdW-DF2": -1.5, "r²SCAN+rVV10": -2.0, "optB88-vdW": -2.3, "BEEF-vdW": -2.1}, "from 3.18 to 3.82 per nm²": {"rev-vdW-DF2": -2.2, "r²SCAN+rVV10": -2.7, "optB88-vdW": -2.9, "BEEF-vdW": -2.1}}, "note": "An added molecule's energy is a small difference between two layers, which magnifies their errors several times."}, "structure_of_one_layer": {"molecules_per_nm²": 3.18, "cell_Å": [[5.386, -3.591, 0.0], [5.386, 8.079, 0.0], [0.0, 0.0, 42.0]], "atoms_Å": ["Zr 8.53 4.04 1.00 held", "N 0.00 0.00 1.00 held", "Zr 0.00 0.00 3.29 held", "N 2.24 0.45 3.29 held", "Zr 2.23 0.44 5.61", "N 4.48 0.90 5.63", "Zr 4.48 0.90 7.78", "N 5.83 5.84 7.99", "Zr 4.94 -1.35 1.00 held", "N 1.80 2.69 1.00 held", "Zr 1.80 2.69 3.29 held", "N 4.04 3.14 3.29 held", "Zr 4.03 3.15 5.55", "N 6.28 3.59 5.62", "Zr 6.28 3.60 7.77", "N 2.24 0.46 7.96", "Zr 6.73 1.35 1.00 held", "N 3.59 5.39 1.00 held", "Zr 3.59 5.39 3.29 held", "N 5.83 5.83 3.29 held", "Zr 5.83 5.85 5.62", "N 2.70 -1.80 5.66", "Zr 2.70 -1.81 7.92", "N 4.09 3.10 7.76", "Zr 5.83 5.83 1.00 held", "N 2.69 -1.80 1.00 held", "Zr 2.69 -1.80 3.29 held", "N 4.94 -1.35 3.29 held", "Zr 4.94 -1.36 5.57", "N 1.80 2.69 5.66", "Zr 1.81 2.73 7.91", "N 8.49 3.97 7.81", "Zr 2.24 0.45 1.00 held", "N 4.49 0.90 1.00 held", "Zr 4.49 0.90 3.29 held", "N 6.73 1.35 3.29 held", "Zr 6.74 1.34 5.56", "N 3.59 5.39 5.64", "Zr 3.57 5.37 7.89", "N 4.98 -1.29 7.78", "Zr 4.04 3.14 1.00 held", "N 6.28 3.59 1.00 held", "Zr 6.28 3.59 3.29 held", "N 8.53 4.04 3.29 held", "Zr 8.54 4.04 5.58", "N -0.01 0.01 5.66", "Zr -0.01 0.01 7.93", "N 6.67 1.38 7.78", "S 9.61 5.65 10.14", "C 8.90 4.47 11.36", "C 10.03 3.86 12.20", "C 9.51 3.11 13.41", "F 8.61 2.13 13.02", "F 8.84 3.96 14.25", "C 10.65 2.41 14.23", "F 11.63 3.33 14.46", "F 11.17 1.42 13.44", "C 10.22 1.80 15.61", "F 9.92 2.84 16.44", "F 9.10 1.04 15.43", "C 11.32 0.90 16.29", "F 12.49 1.59 16.33", "F 11.48 -0.21 15.52", "C 10.96 0.43 17.75", "F 10.75 1.53 18.53", "F 9.81 -0.30 17.69", "C 12.08 -0.43 18.44", "F 12.45 -1.45 17.61", "F 13.17 0.37 18.65", "C 11.67 -1.06 19.81", "F 10.64 -1.93 19.62", "F 11.26 -0.06 20.66", "C 12.80 -1.85 20.55", "F 13.83 -1.04 20.88", "F 12.28 -2.37 21.68", "F 13.27 -2.86 19.78", "H 8.33 3.68 10.84", "H 8.21 5.04 12.00", "H 10.70 4.66 12.57", "H 10.64 3.18 11.58", "S 2.57 4.20 10.11", "C 3.95 3.38 10.97", "C 3.45 2.45 12.07", "C 4.57 1.54 12.54", "F 5.73 2.26 12.73", "F 4.84 0.58 11.57", "C 4.23 0.80 13.87", "F 3.14 -0.01 13.62", "F 3.85 1.76 14.77", "C 5.36 -0.07 14.52", "F 5.64 -1.10 13.65", "F 6.47 0.69 14.67", "C 4.98 -0.70 15.91", "F 3.94 -1.55 15.71", "F 4.57 0.30 16.76", "C 6.15 -1.46 16.63", "F 6.58 -2.46 15.81", "F 7.17 -0.58 16.83", "C 5.76 -2.08 18.02", "F 5.49 -1.07 18.89", "F 4.64 -2.85 17.87", "C 6.89 -2.98 18.64", "F 8.07 -2.30 18.63", "F 7.02 -4.11 17.89", "C 6.63 -3.43 20.11", "F 5.41 -4.01 20.24", "F 7.58 -4.33 20.46", "F 6.70 -2.38 20.96", "H 4.62 4.14 11.40", "H 4.53 2.81 10.22", "H 2.62 1.81 11.71", "H 3.06 3.04 12.92"]}, "run_times": ["rev-vdW-DF2 relaxation of a molecule in VASP, with the learned potential PET-MAD-S choosing the steps, 2 runs (33 atoms): 560 to 885 s each on 32 vCPUs (AMD EPYC).", "single points of a molecule in VASP, in rev-vdW-DF2, optB88-vdW, BEEF-vdW (33 atoms): 979 s on 32 vCPUs (AMD EPYC).", "single points of a molecule in VASP, in r²SCAN+rVV10 (33 atoms): 434 s on 32 vCPUs (AMD EPYC).", "rev-vdW-DF2 relaxation of a molecule in VASP, with the learned potential PET-MAD-S choosing the steps (2 atoms): 160 s on 8 vCPUs (AMD EPYC).", "single points of a molecule in VASP, in rev-vdW-DF2, optB88-vdW, BEEF-vdW (2 atoms): 206 s on 8 vCPUs (AMD EPYC).", "single points of a molecule in VASP, in r²SCAN+rVV10 (2 atoms): 183 s on 8 vCPUs (AMD EPYC).", "search over packings with the learned potential PET-MAD-S and D3, 3 runs (104 to 120 atoms): 398 to 655 s each on 32 vCPUs (AMD EPYC, Intel Xeon).", "rev-vdW-DF2 relaxation in VASP, with the learned potential PET-MAD-S choosing the steps, 11 runs (56 to 120 atoms): 839 to 11,747 s each on 32 vCPUs (AMD EPYC, Intel Xeon).", "rev-vdW-DF2 relaxation in VASP, with the learned potential PET-MAD-S choosing the steps, 6 runs (40 to 48 atoms): 1,027 to 3,325 s each on 16 vCPUs (AMD EPYC, Intel Xeon).", "single points in VASP, in rev-vdW-DF2, optB88-vdW, BEEF-vdW, 6 runs (56 to 120 atoms): 2,893 to 7,439 s each on 32 vCPUs (AMD EPYC, Intel Xeon).", "single points in VASP, in r²SCAN+rVV10, 6 runs (40 to 120 atoms): 3,778 to 10,345 s each on 32 vCPUs (AMD EPYC, Intel Xeon).", "single points in VASP, in rev-vdW-DF2, with spin, 3 runs (104 to 120 atoms): 1,742 to 2,530 s each on 32 vCPUs (AMD EPYC, Intel Xeon).", "single points in VASP, in rev-vdW-DF2, optB88-vdW, BEEF-vdW, 4 runs (40 to 48 atoms): 3,161 to 4,111 s each on 16 vCPUs (AMD EPYC, Intel Xeon)."]}